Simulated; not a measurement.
{"series": "On metals with an adatom, a metal atom takes 2 HCOO", "what_changes": "the surface", "about": "These values are gathered from the members' own records, and the series may have further members that aren't given here. A pair of members is compared in the methods that have both. The methods disagree on it if two put it in opposite orders, each by more than any stated margin, and it's otherwise too close to tell if one is within that margin. Signs are counted likewise. A percentage is null where the mean size is within the margin. Agreement between methods doesn't show that they're right.", "quantities": [{"quantity": "the energy to take up the last ligand from its acid, in eV", "methods_and_checks": ["A model of a step in thermal atomic layer etching. Materials and reagents are varied systematically, so this pair needn't be a known or workable etch. Each value is the energy of its equation's right side less the left, so a large positive one is a very unfavourable step. What isn't in square brackets is a gas. Each gas is the one written molecule, though some would condense or form dimers, as those of Al and Ga do strongly. Plane-wave PAW DFT, with no zero-point terms. Learned potentials proposed the structures, r²SCAN+rVV10 converged them, and any other method is a single point on those. RPBE has no dispersion term, so can put a state that dispersion binds, as it does a large adsorbed molecule, far too high. This sort of step hasn't been checked against measurements on surfaces."], "members": [{"member": "Co(0001) with an adatom", "note": "[Co with 1 HCOO] + HCOOH → [Co with 2 HCOO] + 0.5 H₂. By a learned potential, the surface with 2 HCOO on its Co atom is metastable by about 1.9 eV.", "r²SCAN+rVV10": -1.5, "rev-vdW-DF2": -1.02, "RPBE": -0.14}, {"member": "Cu(111) with an adatom", "note": "[Cu with 1 HCOO] + HCOOH → [Cu with 2 HCOO] + 0.5 H₂.", "r²SCAN+rVV10": -0.89, "rev-vdW-DF2": -0.59, "RPBE": 0.07}, {"member": "Ir(111) with an adatom", "note": "[Ir with 1 HCOO] + HCOOH → [Ir with 2 HCOO] + 0.5 H₂.", "r²SCAN+rVV10": -1.21, "rev-vdW-DF2": -0.97, "RPBE": -0.26}, {"member": "Mo(110) with an adatom", "note": "[Mo with 1 HCOO] + HCOOH → [Mo with 2 HCOO] + 0.5 H₂. A ligand's carbon atoms bond to the terrace. The surface has reduced one HCOO or more, by their Bader charges. By a learned potential, the surface with 2 HCOO on its Mo atom is metastable by about 0.8 eV.", "r²SCAN+rVV10": -2.58, "rev-vdW-DF2": -2.38, "RPBE": -1.43}, {"member": "Ni(111) with an adatom", "note": "[Ni with 1 HCOO] + HCOOH → [Ni with 2 HCOO] + 0.5 H₂.", "r²SCAN+rVV10": -1.35, "rev-vdW-DF2": -0.73, "RPBE": 0.01}, {"member": "Rh(111) with an adatom", "note": "[Rh with 1 HCOO] + HCOOH → [Rh with 2 HCOO] + 0.5 H₂. Its own record lists a doubt.", "r²SCAN+rVV10": -1.04, "rev-vdW-DF2": -0.83, "RPBE": -0.14}, {"member": "Ru(0001) with an adatom", "note": "[Ru with 1 HCOO] + HCOOH → [Ru with 2 HCOO] + 0.5 H₂. Its own record lists a doubt.", "r²SCAN+rVV10": -1.32, "rev-vdW-DF2": -1.06, "RPBE": -0.32}], "agreement": {"margin": 0.03, "rev-vdW-DF2 against r²SCAN+rVV10": {"on_each_member's_sign": {"agree": 7, "disagree": 0}, "on_each_pair's_order": {"agree": 17, "disagree": 3, "too_close_to_tell": 1}, "mean_difference": 0.33, "mean_absolute_difference_as_percent_of_the_mean_size": 23.4, "mean_absolute_difference_in_changes_between_members_as_percent_of_their_mean_size": 30.3}, "RPBE against r²SCAN+rVV10": {"on_each_member's_sign": {"agree": 5, "disagree": 1, "too_close_to_tell": 1}, "on_each_pair's_order": {"agree": 15, "disagree": 4, "too_close_to_tell": 2}, "mean_difference": 1.1, "mean_absolute_difference_as_percent_of_the_mean_size": 77.7, "mean_absolute_difference_in_changes_between_members_as_percent_of_their_mean_size": 39.0}}}, {"quantity": "the energy for the atom to leave with its ligands, in eV", "methods_and_checks": ["A model of a step in thermal atomic layer etching. Materials and reagents are varied systematically, so this pair needn't be a known or workable etch. Each value is the energy of its equation's right side less the left, so a large positive one is a very unfavourable step. What isn't in square brackets is a gas. Each gas is the one written molecule, though some would condense or form dimers, as those of Al and Ga do strongly. Plane-wave PAW DFT, with no zero-point terms. Learned potentials proposed the structures, r²SCAN+rVV10 converged them, and any other method is a single point on those. RPBE has no dispersion term, so can put a state that dispersion binds, as it does a large adsorbed molecule, far too high. This sort of step hasn't been checked against measurements on surfaces."], "members": [{"member": "Co(0001) with an adatom", "note": "[Co with 2 HCOO] → [flat surface] + Co(HCOO)₂. By a learned potential, the surface with 2 HCOO on its Co atom is metastable by about 1.9 eV. RPBE is less sure here.", "r²SCAN+rVV10": 3.68, "rev-vdW-DF2": 3.26, "RPBE": 1.64}, {"member": "Cu(111) with an adatom", "note": "[Cu with 2 HCOO] → [flat surface] + Cu(HCOO)₂.", "r²SCAN+rVV10": 2.8, "rev-vdW-DF2": 2.43, "RPBE": 1.11}, {"member": "Ir(111) with an adatom", "note": "[Ir with 2 HCOO] → [flat surface] + Ir(HCOO)₂.", "r²SCAN+rVV10": 4.87, "rev-vdW-DF2": 4.47, "RPBE": 2.88}, {"member": "Mo(110) with an adatom", "note": "[Mo with 2 HCOO] → [flat surface] + Mo(HCOO)₂. A ligand's carbon atoms bond to the terrace. The surface has reduced one HCOO or more, by their Bader charges. By a learned potential, the surface with 2 HCOO on its Mo atom is metastable by about 0.8 eV.", "r²SCAN+rVV10": 6.17, "rev-vdW-DF2": 6.42, "RPBE": 4.17}, {"member": "Ni(111) with an adatom", "note": "[Ni with 2 HCOO] → [flat surface] + Ni(HCOO)₂. In r²SCAN+rVV10 another spin of Ni(HCOO)₂ lies within 0.3 eV, which the other methods didn't calculate and may prefer.", "r²SCAN+rVV10": 3.19, "rev-vdW-DF2": 2.96, "RPBE": 1.4}, {"member": "Rh(111) with an adatom", "note": "[Rh with 2 HCOO] → [flat surface] + Rh(HCOO)₂. Its own record lists a doubt.", "r²SCAN+rVV10": 3.85, "rev-vdW-DF2": 3.65, "RPBE": 2.17}, {"member": "Ru(0001) with an adatom", "note": "[Ru with 2 HCOO] → [flat surface] + Ru(HCOO)₂. Its own record lists a doubt.", "r²SCAN+rVV10": 4.53, "rev-vdW-DF2": 4.48, "RPBE": 2.71}], "agreement": {"margin": 0.03, "all methods but RPBE": {"on_each_member's_sign": {"agree": 7, "disagree": 0}, "on_each_pair's_order": {"agree": 20, "disagree": 0, "too_close_to_tell": 1}}, "all methods": {"on_each_member's_sign": {"agree": 7, "disagree": 0}, "on_each_pair's_order": {"agree": 20, "disagree": 0, "too_close_to_tell": 1}}, "rev-vdW-DF2 against r²SCAN+rVV10": {"on_each_member's_sign": {"agree": 7, "disagree": 0}, "on_each_pair's_order": {"agree": 20, "disagree": 0, "too_close_to_tell": 1}, "mean_difference": -0.203, "mean_absolute_difference_as_percent_of_the_mean_size": 6.6, "mean_absolute_difference_in_changes_between_members_as_percent_of_their_mean_size": 20.1}, "RPBE against r²SCAN+rVV10": {"on_each_member's_sign": {"agree": 7, "disagree": 0}, "on_each_pair's_order": {"agree": 21, "disagree": 0}, "mean_difference": -1.86, "mean_absolute_difference_as_percent_of_the_mean_size": 44.7, "mean_absolute_difference_in_changes_between_members_as_percent_of_their_mean_size": 13.3}}}, {"quantity": "the energy of the whole removal from this site, in eV", "methods_and_checks": ["A model of a step in thermal atomic layer etching. Materials and reagents are varied systematically, so this pair needn't be a known or workable etch. Each value is the energy of its equation's right side less the left, so a large positive one is a very unfavourable step. What isn't in square brackets is a gas. Each gas is the one written molecule, though some would condense or form dimers, as those of Al and Ga do strongly. Plane-wave PAW DFT, with no zero-point terms. Learned potentials proposed the structures, r²SCAN+rVV10 converged them, and any other method is a single point on those. RPBE has no dispersion term, so can put a state that dispersion binds, as it does a large adsorbed molecule, far too high. This sort of step hasn't been checked against measurements on surfaces."], "members": [{"member": "Co(0001) with an adatom", "note": "[surface] + 2 HCOOH → [flat surface] + Co(HCOO)₂ + H₂. RPBE is less sure here.", "r²SCAN+rVV10": 0.42, "rev-vdW-DF2": 0.97, "RPBE": 0.79}, {"member": "Cu(111) with an adatom", "note": "[surface] + 2 HCOOH → [flat surface] + Cu(HCOO)₂ + H₂.", "r²SCAN+rVV10": 0.69, "rev-vdW-DF2": 0.95, "RPBE": 0.86}, {"member": "Ir(111) with an adatom", "note": "[surface] + 2 HCOOH → [flat surface] + Ir(HCOO)₂ + H₂.", "r²SCAN+rVV10": 1.95, "rev-vdW-DF2": 2.09, "RPBE": 1.95}, {"member": "Mo(110) with an adatom", "note": "[surface] + 2 HCOOH → [flat surface] + Mo(HCOO)₂ + H₂.", "r²SCAN+rVV10": 1.2, "rev-vdW-DF2": 1.9, "RPBE": 1.51}, {"member": "Ni(111) with an adatom", "note": "[surface] + 2 HCOOH → [flat surface] + Ni(HCOO)₂ + H₂. In r²SCAN+rVV10 another spin of Ni(HCOO)₂ lies within 0.3 eV, which the other methods didn't calculate and may prefer.", "r²SCAN+rVV10": 0.12, "rev-vdW-DF2": 0.96, "RPBE": 0.74}, {"member": "Rh(111) with an adatom", "note": "[surface] + 2 HCOOH → [flat surface] + Rh(HCOO)₂ + H₂. Its own record lists a doubt.", "r²SCAN+rVV10": 1.4, "rev-vdW-DF2": 1.58, "RPBE": 1.48}, {"member": "Ru(0001) with an adatom", "note": "[surface] + 2 HCOOH → [flat surface] + Ru(HCOO)₂ + H₂. Its own record lists a doubt.", "r²SCAN+rVV10": 1.65, "rev-vdW-DF2": 2.04, "RPBE": 1.69}], "agreement": {"margin": 0.03, "all methods but RPBE": {"on_each_member's_sign": {"agree": 7, "disagree": 0}, "on_each_pair's_order": {"agree": 17, "disagree": 1, "too_close_to_tell": 3}}, "all methods": {"on_each_member's_sign": {"agree": 7, "disagree": 0}, "on_each_pair's_order": {"agree": 17, "disagree": 1, "too_close_to_tell": 3}}, "rev-vdW-DF2 against r²SCAN+rVV10": {"on_each_member's_sign": {"agree": 7, "disagree": 0}, "on_each_pair's_order": {"agree": 17, "disagree": 1, "too_close_to_tell": 3}, "mean_difference": 0.437, "mean_absolute_difference_as_percent_of_the_mean_size": 41.2, "mean_absolute_difference_in_changes_between_members_as_percent_of_their_mean_size": 39.6}, "RPBE against r²SCAN+rVV10": {"on_each_member's_sign": {"agree": 7, "disagree": 0}, "on_each_pair's_order": {"agree": 20, "disagree": 0, "too_close_to_tell": 1}, "mean_difference": 0.227, "mean_absolute_difference_as_percent_of_the_mean_size": 21.4, "mean_absolute_difference_in_changes_between_members_as_percent_of_their_mean_size": 31.8}}}, {"quantity": "the energy of the whole removal from the bulk crystal, in eV", "methods_and_checks": ["A model of a step in thermal atomic layer etching. Materials and reagents are varied systematically, so this pair needn't be a known or workable etch. Each value is the energy of its equation's right side less the left, so a large positive one is a very unfavourable step. What isn't in square brackets is a gas. Each gas is the one written molecule, though some would condense or form dimers, as those of Al and Ga do strongly. Plane-wave PAW DFT, with no zero-point terms. Learned potentials proposed the structures, r²SCAN+rVV10 converged them, and any other method is a single point on those. RPBE has no dispersion term, so can put a state that dispersion binds, as it does a large adsorbed molecule, far too high. This sort of step hasn't been checked against measurements on surfaces."], "members": [{"member": "Co(0001) with an adatom", "note": "[Co's share of the crystal] + 2 HCOOH → Co(HCOO)₂ + H₂. It doesn't depend on the face. RPBE is less sure here.", "r²SCAN+rVV10": 1.28, "rev-vdW-DF2": 2.04, "RPBE": 1.63}, {"member": "Cu(111) with an adatom", "note": "[Cu's share of the crystal] + 2 HCOOH → Cu(HCOO)₂ + H₂. It doesn't depend on the face.", "r²SCAN+rVV10": 1.66, "rev-vdW-DF2": 1.78, "RPBE": 1.58}, {"member": "Ir(111) with an adatom", "note": "[Ir's share of the crystal] + 2 HCOOH → Ir(HCOO)₂ + H₂. It doesn't depend on the face.", "r²SCAN+rVV10": 4.09, "rev-vdW-DF2": 4.08, "RPBE": 3.74}, {"member": "Mo(110) with an adatom", "note": "[Mo's share of the crystal] + 2 HCOOH → Mo(HCOO)₂ + H₂. It doesn't depend on the face.", "r²SCAN+rVV10": 2.13, "rev-vdW-DF2": 2.78, "RPBE": 2.28}, {"member": "Ni(111) with an adatom", "note": "[Ni's share of the crystal] + 2 HCOOH → Ni(HCOO)₂ + H₂. In r²SCAN+rVV10 another spin of Ni(HCOO)₂ lies within 0.3 eV, which the other methods didn't calculate and may prefer. It doesn't depend on the face.", "r²SCAN+rVV10": 1.43, "rev-vdW-DF2": 2.1, "RPBE": 1.74}, {"member": "Rh(111) with an adatom", "note": "[Rh's share of the crystal] + 2 HCOOH → Rh(HCOO)₂ + H₂. It doesn't depend on the face. Its own record lists a doubt.", "r²SCAN+rVV10": 2.99, "rev-vdW-DF2": 3.2, "RPBE": 2.78}, {"member": "Ru(0001) with an adatom", "note": "[Ru's share of the crystal] + 2 HCOOH → Ru(HCOO)₂ + H₂. It doesn't depend on the face. Its own record lists a doubt.", "r²SCAN+rVV10": 3.38, "rev-vdW-DF2": 3.77, "RPBE": 3.28}], "agreement": {"margin": 0.03, "all methods but RPBE": {"on_each_member's_sign": {"agree": 7, "disagree": 0}, "on_each_pair's_order": {"agree": 19, "disagree": 2}}, "all methods": {"on_each_member's_sign": {"agree": 7, "disagree": 0}, "on_each_pair's_order": {"agree": 19, "disagree": 2}}, "rev-vdW-DF2 against r²SCAN+rVV10": {"on_each_member's_sign": {"agree": 7, "disagree": 0}, "on_each_pair's_order": {"agree": 19, "disagree": 2}, "mean_difference": 0.399, "mean_absolute_difference_as_percent_of_the_mean_size": 16.6, "mean_absolute_difference_in_changes_between_members_as_percent_of_their_mean_size": 28.2}, "RPBE against r²SCAN+rVV10": {"on_each_member's_sign": {"agree": 7, "disagree": 0}, "on_each_pair's_order": {"agree": 19, "disagree": 2}, "mean_difference": 0.01, "mean_absolute_difference_as_percent_of_the_mean_size": 9.1, "mean_absolute_difference_in_changes_between_members_as_percent_of_their_mean_size": 24.8}}}]}